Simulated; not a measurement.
{"formula": "PaS3", "space_group": "P2_1/m", "property": "orbital make-up of the electronic states", "method": {"name": "r²SCAN+rVV10, with Löwdin's projections of the states", "program": "our DFT code", "known_error": "In our tests on 61 crystals, our DFT code and VASP agreed within 0.05 eV on a centre and 1 point on a share nine times in ten, but another choice of orbitals often changes a share by 10 to 60% of itself, and typically moves a centre by 0.1 eV, or by 0.3 for an early metal's d and 0.7 for a metal's p."}, "notes": ["Our DFT code projects the states on free atoms' orbitals, made orthogonal by Löwdin's method, and our own script averages over energy, so counts and shares are approximate.", "A shell's centre is the mean energy of the middle 80% of its filled states, over all its element's atoms, and its marks are the means around their 10% and 90% points. Its count includes its share of the bonds, so a formally empty shell has one too.", "Energies are from the valence-band top, and states are counted down to −12 eV, or −17 for Pa 6d and S 3p. A shell may have gaps between its marks, so its centre is a mean and needn't be a level. Weight in a distant band can pull a mark far out, and the centre too.", "In reality the 5f states of Pa are much changed by spin–orbit coupling and by correlation, which are left out, so their figures are only a rough guide.", "The shares of the highest filled and the lowest empty state are means over any states that are degenerate with them. Those within 0.3 eV can differ, since a flatter band nearby can outweigh that state.", "The rest of the states lies in shells that aren't named, such as most elements' outer s, or in no orbital, as between the atoms. Most metals' empty p shells aren't projected on, so their neighbours' counts and shares take in part of that weight.", "The d shell of Pa is wide enough to take in part of the neighbours' states, so its weight in the filled states can be too high.", "The remaining notes are on the crystal's structure and ground state.", "Few compounds of Pa have been made, so a missing competing phase is likelier than usual.", "The gap in r²SCAN+rVV10 is typically 20 to 30% too narrow, by our tests."], "values": {"filled_shells": {"Pa 6d": {"electrons_per_atom": 2.7, "centre_eV": null, "lower_mark_eV": null, "upper_mark_eV": -1.3}, "Pa 5f": {"electrons_per_atom": 1.6, "centre_eV": -1.6, "lower_mark_eV": -3.8, "upper_mark_eV": -0.5}, "S 3p": {"electrons_per_atom": 4.2, "centre_eV": -2.38, "lower_mark_eV": -4.7, "upper_mark_eV": -0.6}}, "shares_within_0.3_eV_of_the_valence_band_top_percent": {"S 3p": 75, "Pa 5f": 17, "Pa 6d": 4, "the rest": 4}, "shares_within_0.3_eV_of_the_conduction_band_bottom_percent": {"Pa 5f": 90, "S 3p": 4, "Pa 6d": 4, "the rest": 2}, "shares_of_the_highest_filled_state_percent": {"S 3p": 77, "Pa 5f": 16, "Pa 6d": 3, "the rest": 4}, "shares_of_the_lowest_empty_state_percent": {"Pa 5f": 89, "Pa 6d": 5, "S 3p": 4, "the rest": 2}}, "structure": {"cell": {"a": 9.519, "b": 3.891, "c": 10.166, "beta": 104.17}, "sites": [["Pa", "2e", 0.0596, 0.25, 0.3197], ["Pa", "2e", 0.3699, 0.25, 0.8159], ["S", "2e", 0.113, 0.25, 0.6054], ["S", "2e", 0.4291, 0.25, 0.1025], ["S", "2e", 0.5973, 0.25, 0.3771], ["S", "2e", 0.7258, 0.25, 0.5806], ["S", "2e", 0.7975, 0.25, 0.1242], ["S", "2e", 0.9011, 0.25, 0.839]], "relaxed_in": "r²SCAN+rVV10", "starting_structure": "a guess, made by putting other elements into another crystal's structure, and relaxing or resizing it with learned potentials"}, "ground_state": {"method": "r²SCAN+rVV10", "program": "our DFT code", "energy_above_hull_meV_per_atom": 0, "magnetic_order": "none"}, "notes_on_the_results": {"notes": ["Part of Pa 6d lies far down, among the s bands, which pull its lower mark down to −12.2 eV, and can pull its centre too, which comes out at −4.65 eV, so neither is given as a value."]}, "run_times": {"this_property": ["Our DFT code, r²SCAN+rVV10 single point with density of states (16 atoms, 63 k-points, 504-point k-mesh for the density of states): 57 s on 16 vCPUs (Intel Xeon)."]}}